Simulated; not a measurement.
{"material": "Cmcm NbB(010) on Fddd RuGa₂(111)", "family": "metals on semiconductors and insulators", "design": {"substrate": "RuGa2", "film": "NbB", "fit": 1}, "method": "One abrupt interface between two stoichiometric slabs in vacuum, at 0 K, with the film strained to the substrate. Indices are on the axes of each space group's standard setting. Each crystal was relaxed beforehand in r²SCAN+rVV10 in VASP. The learned potential PET-MAD ranked its faces and endings, and with D3 chose the arrangement, and but for magnetic metals and some other magnets set the film's thinning and inner displacements and each slab's far face, which DFT holds as they are. r²SCAN+rVV10 in our DFT code (PAW, 480 eV, dipole correction) relaxed up to 6 Å on each side of the interface, and the same atoms of each slab alone, for up to three pairs of endings. The values are those of the pair with the highest work of separation less the cost of its two cuts, which is the potential's less what the bare slabs gain in DFT. Band edges are those of the unstrained bulk crystals in HSE06, plus any spin–orbit shift from r²SCAN in VASP, lined up by the atoms' potentials in each slab's middle, and followed to the interface along any field there.", "check_against_measurements": {"summary": "The barriers were compared with published measurements on 249 pairs, whatever face was measured and with a pair's two barriers related by its measured gap, and were 0.45 eV off for electrons and 0.53 for holes (root mean square), with the largest misses on wide gaps. Their differences between two substrates under one metal beat predicting none, though for electrons only narrowly without the gaps of over 5 eV, but those between two metals on one substrate didn't: they were 0.44 eV off against 0.38, though 70% of those measured at 0.2 eV or more had the right sign. The works were compared with those of 62 pairs, mostly from liquid drops on ceramics or glass and then raised by 28% (the median by which the solid metals' calculated surface energies exceed their liquids' measured surface tensions), and were 0.76 J/m² too high on average, most of all on nitrides, SiC and diamond, and their differences were worse than predicting none (1.04 against 0.54 J/m²). The dipole is unchecked. Where two metals' barriers were calculated to differ by 0.65 eV or more, the measured difference was typically a third of that, so a ranking of metals is the calculation's, and may not hold in real contacts. The 25 electron barriers that were calculated at 0.6 eV or less, with 1.5 eV or more for holes, were 0.5 eV too low on average. About a fifth of the library was added after this comparison: most of its magnets, ordered alloys and semimetals, every crystal of over 24 atoms, and those with Pr, Nd or a noble gas. Eleven electron barriers with those metals, seven of them Cr's, were then 0.77 eV off, or 0.43 without Cr on BN, which was 2.2 eV too low. Three more were stopped unfinished.", "properties": {"electron barrier": {"bar": "missed, with an error in a change of substrate of 0.63 eV, against a bar of 0.40 and 1.31 for predicting no change", "least_change_taken_as_resolved": "0.65 eV"}, "hole barrier": {"bar": "missed, with an error in a change of substrate of 0.80 eV, against a bar of 0.40 and 1.71 for predicting no change", "least_change_taken_as_resolved": "0.8 eV"}}, "failed": {"a barrier's change between two metals on one substrate": "an error of 0.44 eV, against a bar of 0.40 and 0.38 for predicting no change", "work of separation": "an error in a change of 1.04 J/m², against a bar of 0.45 and 0.54 for predicting no change"}}, "known_limit": "Against measurements of liquid metals on crystals with a gap, this method's works of separation did worse than predicting no change. They are those of ideal, clean faces, and can be many times the measured ones, above all on diamond, SiC and nitrides.", "warnings": ["Nothing tests how far the two crystals would react in time, or whether this interface could be grown. Other faces, endings or oxygen contents can give very different values."], "caution": "Some of these results are doubtful; see the notes after them.", "substrate": {"formula": "RuGa2", "space_group": "Fddd", "lattice_lengths_A": [4.714, 8.158, 8.668], "face": "(111)", "cells_in_the_ending": 1, "outer_planes_before_relaxing": "Ga, RuGa at 1.1 Å, RuGa at 2.3 Å", "on_the_relaxed_bare_face": "each element's outermost atom lies at a depth of 0.0 Å for Ga and 1.1 Å for Ru", "hse06_gap_eV": 0.59, "r2scan_rvv10_gap_without_spin_orbit_coupling_eV": 0.28, "spin_orbit_coupling_included": true, "bare_ionisation_energy_eV": 4.25, "bare_electron_affinity_eV": 3.66}, "film": {"formula": "NbB", "space_group": "Cmcm", "lattice_lengths_A": [3.292, 8.725, 3.164], "face": "(010)", "cells_in_the_ending": 1, "outer_planes_before_relaxing": "Nb, B at 0.8 Å, B at 1.8 Å, Nb at 2.5 Å", "on_the_relaxed_bare_face": "each element's outermost atom lies at a depth of 0.0 Å for Nb and 0.6 Å for B", "note": "The lattice lengths are the unstrained crystal's, and the bare levels the strained film's.", "bare_work_function_eV": 3.6}, "fit": "6 cells of NbB(010) on 3 of RuGa₂(111), with [201] along [2-1-1], in 67.7 Å² and 180 atoms; the film is strained by +4.4% and +3.7% in the plane and −1.7% along its normal", "values": {"electron_barrier_eV": 0.84, "hole_barrier_eV": -0.25, "work_of_separation_J_per_m2": 3.83, "shortest_distance_across_A": 2.16, "interface_dipole_eV": -0.9}, "standard_errors": {"electron_barrier_eV": 0.25, "hole_barrier_eV": 0.25, "interface_dipole_eV": 0.25}, "definitions": {"electron_barrier_eV": "The substrate's conduction edge less the Fermi level.", "hole_barrier_eV": "The Fermi level less the substrate's valence edge.", "work_of_separation_J_per_m2": "The energy to part the interface into two relaxed slabs, with the film still strained.", "shortest_distance_across_A": "The shortest distance between an atom of the substrate and one of the film.", "interface_dipole_eV": "How far joining raises the film's levels against the substrate's, from where a common vacuum level puts them.", "standard_errors": "Rough allowances for tied endings, a field in a slab, charge in r²SCAN's bands or a semimetal's gap on the k-mesh. They aren't statistical, and leave out the method's own error."}, "search": ["the learned potential PET-MAD, with D3's dispersion, relaxed 32 placings, and has a work of separation of 3.79 J/m² for this one", "RuGa₂ ends, before relaxing and in one cell of its face, in Ga, RuGa at 1.1 Å, RuGa at 2.3 Å", "NbB ends, before relaxing and in one cell of its face, in Nb, B at 0.8 Å, B at 1.8 Å, Nb at 2.5 Å"], "other_endings": [], "bonding": "shortest distance across 2.16 Å (B–Ga, the film's atom first); contacts within 1.17 times their covalent radii and 0.7 Å of both atoms' shortest: B–Ga 4.4 per nm² at 2.16–2.30 Å, Nb–Ga 26.6 per nm² at 2.58–3.31 Å, Nb–Ru 7.4 per nm² at 2.83–3.34 Å", "structure": {"cell_A": [[5.89, 4.791, 0.0], [-8.242, 4.791, 0.0], [0.0, 0.0, 48.0]], "symbols": "Ga Ga Ru Ru Ga Ga Ga Ga Ru Ru Ga Ga Ga Ga Ru Ru Ga Ga Ga Ga Ru Ru Ga Ga Ga Ga Ru Ru Ga Ga Ga Ga Ru Ru Ga Ga Ga Ga Ru Ru Ga Ga Ga Ga Ru Ru Ga Ga Ga Ga Ru Ru Ga Ga Ga Ga Ru Ru Ga Ga Ga Ga Ru Ru Ga Ga Ga Ga Ru Ru Ga Ga Ga Ga Ru Ru Ga Ga Ga Ga Ru Ru Ga Ga Ga Ga Ru Ru Ga Ga Ga Ga Ru Ru Ga Ga Ga Ga Ru Ru Ga Ga Ga Ga Ru Ru Ga Ga Nb B B Nb Nb B B Nb Nb B B Nb Nb B B Nb Nb B B Nb Nb B B Nb Nb B B Nb Nb B B Nb Nb B B Nb Nb B B Nb Nb B B Nb Nb B B Nb Nb B B Nb Nb B B Nb Nb B B Nb Nb B B Nb Nb B B Nb Nb B B Nb", "substrate_atoms": 108, "positions_from_the_learned_potential_A": [[-1.15, 7.9, 7.06], [0.32, 5.32, 7.65], [-4.69, 2.87, 8.09], [-7.04, 4.74, 9.13], [-1.14, 6.94, 9.37], [-4.7, 4.22, 10.21], [1.23, 6.45, 10.56], [-1.14, 8.41, 11.48], [-1.15, 5.86, 11.82], [-4.7, 3.03, 12.71], [1.17, 5.29, 13.01], [-1.18, 7.25, 13.93], [-5.86, 4.7, 14.26], [1.21, 6.66, 15.18], [-2.34, 8.92, 15.48], [-1.17, 6.09, 16.4], [-5.9, 3.55, 16.7], [1.17, 5.51, 17.62], [-2.33, 7.75, 17.95], [-1.15, 4.92, 18.87], [0.01, 7.18, 19.17], [-2.35, 9.14, 20.09], [-2.36, 6.6, 20.39], [-5.9, 3.77, 21.32], [0.03, 6.01, 21.64], [-2.33, 7.97, 22.57], [-2.35, 5.44, 22.86], [0.01, 7.4, 23.74], [0.01, 4.85, 24.07], [-2.4, 6.8, 24.99], [-7.06, 4.23, 25.31], [-0.01, 6.29, 26.17], [-4.75, 3.7, 26.47], [-2.34, 5.64, 27.28], [-1.27, 8.11, 27.92], [-0.29, 5.55, 28.54], [2.38, 3.11, 7.06], [-4.39, 5.32, 7.65], [-3.51, 7.66, 8.09], [2.38, 4.74, 9.13], [2.39, 2.15, 9.37], [4.73, 4.22, 10.21], [-3.48, 6.45, 10.56], [2.39, 3.62, 11.48], [-5.86, 5.86, 11.82], [-3.52, 7.82, 12.71], [-3.54, 5.29, 13.01], [2.35, 2.46, 13.93], [3.56, 4.7, 14.26], [-3.5, 6.66, 15.18], [1.19, 4.13, 15.48], [-5.88, 6.09, 16.4], [3.53, 3.55, 16.7], [-3.54, 5.51, 17.62], [1.2, 2.96, 17.95], [-5.86, 4.92, 18.87], [-4.7, 7.18, 19.17], [1.19, 4.35, 20.09], [1.17, 1.81, 20.39], [3.52, 3.77, 21.32], [-4.69, 6.01, 21.64], [1.2, 3.18, 22.57], [-7.06, 5.44, 22.86], [-4.7, 7.42, 23.79], [-4.74, 4.88, 24.1], [1.06, 2.01, 25.01], [2.35, 4.15, 25.52], [-4.77, 6.34, 26.27], [-3.45, 8.47, 26.57], [-6.96, 5.7, 27.36], [0.15, 2.63, 28.68], [-4.33, 5.07, 28.55], [-2.33, 3.11, 7.06], [-0.86, 0.53, 7.65], [0.02, 2.87, 8.09], [-2.33, 4.74, 9.13], [-2.32, 2.15, 9.37], [0.02, 4.22, 10.21], [0.05, 1.66, 10.56], [-2.32, 3.62, 11.48], [3.56, 5.86, 11.82], [0.01, 3.03, 12.71], [-0.01, 0.5, 13.01], [-2.36, 2.46, 13.93], [-1.15, 4.7, 14.26], [0.03, 1.87, 15.18], [-3.52, 4.13, 15.48], [3.54, 6.09, 16.4], [-1.19, 3.55, 16.7], [-0.01, 0.72, 17.62], [-3.51, 2.96, 17.95], [3.56, 4.92, 18.87], [-1.17, 2.39, 19.17], [-3.53, 4.35, 20.09], [2.35, 6.6, 20.39], [-1.19, 3.77, 21.32], [-1.15, 1.22, 21.64], [-3.51, 3.18, 22.57], [2.36, 5.44, 22.86], [-1.18, 2.6, 23.74], [4.65, 4.89, 24.19], [2.37, 6.74, 25.03], [-2.36, 4.22, 25.25], [-1.15, 1.35, 26.64], [-0.09, 3.72, 26.47], [2.27, 5.6, 27.52], [-2.65, 3.09, 27.68], [3.09, 3.25, 28.36], [-5.66, 4.53, 40.94], [-4.38, 6.52, 40.29], [-3.99, 4.93, 39.27], [-6.05, 6.13, 38.58], [-3.99, 4.93, 36.75], [-2.71, 6.92, 36.05], [-5.66, 4.53, 34.99], [-4.38, 6.52, 34.29], [-5.67, 4.51, 32.46], [-4.38, 6.52, 31.73], [-4.02, 4.93, 30.78], [-2.72, 6.93, 29.92], [-1.54, 2.13, 40.94], [-0.26, 4.13, 40.29], [0.13, 2.53, 39.27], [-1.93, 3.73, 38.58], [0.13, 2.53, 36.75], [1.41, 4.53, 36.05], [-1.54, 2.13, 34.99], [-0.26, 4.13, 34.3], [-1.54, 2.13, 32.48], [-0.25, 4.14, 31.79], [0.1, 2.54, 30.84], [1.49, 4.55, 30.11], [1.8, 2.93, 40.94], [3.08, 4.93, 40.29], [3.47, 3.33, 39.27], [1.41, 4.53, 38.58], [3.47, 3.33, 36.75], [4.75, 5.33, 36.05], [1.8, 2.93, 34.99], [3.08, 4.93, 34.3], [1.81, 2.93, 32.49], [3.12, 4.94, 31.76], [3.48, 3.31, 30.75], [4.73, 5.28, 29.88], [-3.1, 8.52, 40.94], [0.52, 0.93, 40.29], [-1.44, 8.92, 39.27], [4.75, 5.33, 38.58], [-1.44, 8.92, 36.75], [-6.05, 6.13, 36.05], [-3.1, 8.52, 34.99], [0.53, 0.93, 34.3], [-3.11, 8.51, 32.45], [0.47, 0.91, 31.75], [-1.46, 8.89, 30.77], [-6.15, 6.13, 30.09], [-2.32, 5.32, 40.94], [-1.04, 7.32, 40.29], [-0.65, 5.73, 39.27], [-2.71, 6.92, 38.58], [-0.65, 5.73, 36.75], [0.63, 7.72, 36.05], [-2.32, 5.33, 34.99], [-1.04, 7.33, 34.29], [-2.32, 5.34, 32.47], [-1.04, 7.33, 31.71], [-0.62, 5.75, 30.8], [0.71, 7.69, 29.96], [1.02, 6.12, 40.94], [-3.6, 3.33, 40.29], [2.69, 6.53, 39.27], [0.63, 7.72, 38.58], [2.69, 6.53, 36.75], [-1.93, 3.73, 36.05], [1.02, 6.12, 34.99], [-3.59, 3.34, 34.3], [1.03, 6.14, 32.48], [-3.6, 3.33, 31.75], [2.72, 6.54, 30.81], [-1.93, 3.83, 30.07]], "relaxed_positions_A": [[-1.15, 7.9, 7.06], [0.32, 5.32, 7.65], [-4.69, 2.87, 8.09], [-7.04, 4.74, 9.13], [-1.14, 6.94, 9.37], [-4.7, 4.22, 10.21], [1.23, 6.45, 10.56], [-1.14, 8.41, 11.48], [-1.15, 5.86, 11.82], [-4.7, 3.03, 12.71], [1.17, 5.29, 13.01], [-1.18, 7.25, 13.93], [-5.86, 4.7, 14.26], [1.21, 6.66, 15.18], [-2.34, 8.92, 15.48], [-1.17, 6.09, 16.4], [-5.9, 3.55, 16.7], [1.17, 5.51, 17.62], [-2.33, 7.75, 17.95], [-1.15, 4.92, 18.87], [0.01, 7.18, 19.17], [-2.35, 9.14, 20.09], [-2.36, 6.6, 20.39], [-5.9, 3.77, 21.32], [0.03, 6.01, 21.64], [-2.33, 7.97, 22.57], [-2.35, 5.44, 22.86], [0.02, 7.39, 23.75], [0.02, 4.84, 24.05], [-2.39, 6.8, 24.97], [-7.04, 4.24, 25.29], [0.01, 6.28, 26.14], [-4.76, 3.69, 26.48], [-2.32, 5.62, 27.26], [-1.23, 7.99, 27.83], [-0.27, 5.63, 28.54], [2.38, 3.11, 7.06], [-4.39, 5.32, 7.65], [-3.51, 7.66, 8.09], [2.38, 4.74, 9.13], [2.39, 2.15, 9.37], [4.73, 4.22, 10.21], [-3.48, 6.45, 10.56], [2.39, 3.62, 11.48], [-5.86, 5.86, 11.82], [-3.52, 7.82, 12.71], [-3.54, 5.29, 13.01], [2.35, 2.46, 13.93], [3.56, 4.7, 14.26], [-3.5, 6.66, 15.18], [1.19, 4.13, 15.48], [-5.88, 6.09, 16.4], [3.53, 3.55, 16.7], [-3.54, 5.51, 17.62], [1.2, 2.96, 17.95], [-5.86, 4.92, 18.87], [-4.7, 7.18, 19.17], [1.19, 4.35, 20.09], [1.17, 1.81, 20.39], [3.52, 3.77, 21.32], [-4.69, 6.01, 21.64], [1.2, 3.18, 22.57], [-7.06, 5.44, 22.86], [-4.71, 7.43, 23.81], [-4.73, 4.88, 24.09], [1.09, 2.02, 25.02], [2.36, 4.17, 25.54], [-4.73, 6.33, 26.27], [-3.42, 8.48, 26.62], [-6.89, 5.63, 27.44], [0.19, 2.61, 28.7], [-4.29, 5.12, 28.55], [-2.33, 3.11, 7.06], [-0.86, 0.53, 7.65], [0.02, 2.87, 8.09], [-2.33, 4.74, 9.13], [-2.32, 2.15, 9.37], [0.02, 4.22, 10.21], [0.05, 1.66, 10.56], [-2.32, 3.62, 11.48], [3.56, 5.86, 11.82], [0.01, 3.03, 12.71], [-0.01, 0.5, 13.01], [-2.36, 2.46, 13.93], [-1.15, 4.7, 14.26], [0.03, 1.87, 15.18], [-3.52, 4.13, 15.48], [3.54, 6.09, 16.4], [-1.19, 3.55, 16.7], [-0.01, 0.72, 17.62], [-3.51, 2.96, 17.95], [3.56, 4.92, 18.87], [-1.17, 2.39, 19.17], [-3.53, 4.35, 20.09], [2.35, 6.6, 20.39], [-1.19, 3.77, 21.32], [-1.15, 1.22, 21.64], [-3.51, 3.18, 22.57], [2.36, 5.44, 22.86], [-1.17, 2.59, 23.77], [4.67, 4.9, 24.18], [2.38, 6.75, 25.02], [-2.34, 4.23, 25.23], [-1.11, 1.35, 26.64], [-0.08, 3.71, 26.53], [2.29, 5.63, 27.58], [-2.63, 3.1, 27.66], [3.1, 3.28, 28.35], [-5.63, 4.58, 40.96], [-4.36, 6.57, 40.32], [-3.96, 4.98, 39.29], [-6.02, 6.18, 38.6], [-3.96, 4.98, 36.77], [-2.69, 6.98, 36.08], [-5.63, 4.58, 35.02], [-4.35, 6.57, 34.31], [-5.63, 4.56, 32.48], [-4.35, 6.57, 31.75], [-3.98, 4.99, 30.81], [-2.71, 6.99, 29.9], [-1.51, 2.18, 40.96], [-0.23, 4.18, 40.32], [0.16, 2.58, 39.29], [-1.9, 3.78, 38.6], [0.16, 2.58, 36.77], [1.44, 4.58, 36.08], [-1.51, 2.18, 35.02], [-0.24, 4.18, 34.31], [-1.55, 2.17, 32.48], [-0.23, 4.19, 31.8], [0.12, 2.6, 30.85], [1.5, 4.56, 30.08], [1.83, 2.98, 40.96], [3.1, 4.98, 40.32], [3.5, 3.38, 39.29], [1.44, 4.58, 38.6], [3.5, 3.38, 36.77], [4.77, 5.38, 36.08], [1.83, 2.98, 35.02], [3.11, 4.98, 34.32], [1.85, 2.98, 32.51], [3.13, 4.98, 31.76], [3.51, 3.37, 30.8], [4.72, 5.29, 29.84], [-3.08, 8.57, 40.96], [0.55, 0.98, 40.32], [-1.41, 8.97, 39.29], [4.77, 5.38, 38.6], [-1.41, 8.97, 36.77], [-6.02, 6.18, 36.08], [-3.08, 8.57, 35.02], [0.55, 0.98, 34.31], [-3.08, 8.56, 32.47], [0.49, 0.97, 31.75], [-1.44, 8.97, 30.8], [-6.1, 6.21, 30.1], [-2.29, 5.38, 40.96], [-1.02, 7.37, 40.32], [-0.63, 5.78, 39.29], [-2.69, 6.97, 38.6], [-0.63, 5.78, 36.77], [0.65, 7.77, 36.08], [-2.29, 5.38, 35.02], [-1.02, 7.37, 34.31], [-2.3, 5.39, 32.48], [-1.02, 7.39, 31.69], [-0.6, 5.8, 30.81], [0.7, 7.79, 29.92], [1.04, 6.17, 40.96], [-3.57, 3.38, 40.32], [2.71, 6.58, 39.29], [0.65, 7.77, 38.6], [2.71, 6.58, 36.77], [-1.9, 3.78, 36.08], [1.04, 6.18, 35.02], [-3.57, 3.39, 34.31], [1.06, 6.19, 32.48], [-3.57, 3.38, 31.73], [2.73, 6.58, 30.8], [-1.88, 3.88, 30.02]], "largest_force_eV_per_A": 0.076}, "notes_on_the_results": {"warnings": ["Alone, the slab of RuGa₂ has states deep in its gap, as a face that isn't fully reconstructed does. Its bare levels, the dipole and the work may therefore be far from a real surface's, and so may the line-up where the crystals hardly bond.", "The Fermi level has reached r²SCAN's own valence band, whose carriers hold it back, so the barriers are less sure. The edges are read just behind the relaxed atoms.", "A negative barrier's size isn't reliable, since the edges were corrected after the charge had settled, and the k-mesh misses the band's extremum. It means that there is little or no barrier, and that the other is about the gap.", "The joined cell has rearranged, moving an atom of Ga in RuGa₂ by 2.4 Å, and another search could end elsewhere."]}, "run_times": ["structure search with the learned potential PET-MAD and D3 (180 atoms): 278 s on 16 vCPUs (AMD EPYC).", "r²SCAN+rVV10 potentials and edges of a bulk crystal in our DFT code (6 atoms): 5 s on 16 vCPUs (AMD EPYC).", "HSE06 band edges of a bulk crystal in our DFT code (6 atoms): 21 s on 16 vCPUs (AMD EPYC).", "r²SCAN+rVV10 relaxation of a slab in our DFT code, 2 runs (108 to 180 atoms): 158 to 472 s each on 16 vCPUs (AMD EPYC).", "r²SCAN+rVV10 single point of a slab in our DFT code (180 atoms): 778 s on 60 vCPUs (Intel Xeon).", "r²SCAN+rVV10 single point of a slab in our DFT code (108 atoms): 319 s on 16 vCPUs (Intel Xeon).", "r²SCAN+rVV10 relaxation of a slab in our DFT code (72 atoms): 180 s on 16 vCPUs (Intel Xeon).", "r²SCAN+rVV10 single point of a slab in our DFT code (72 atoms): 113 s on 16 vCPUs (AMD EPYC)."]}